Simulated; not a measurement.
{"material": "P6₃/mmc InSe(0001) on C2/c SrSiO₃(11-1)", "family": "junctions of semiconductors and insulators", "design": {"substrate": "SrSiO3", "film": "InSe", "fit": 1}, "method": "One abrupt interface between two stoichiometric slabs in vacuum, at 0 K, with the film strained to the substrate. Indices are on the axes of each space group's standard setting. Each crystal was relaxed beforehand in r²SCAN+rVV10 in VASP. The learned potential PET-MAD ranked its faces and endings, and with D3 chose the arrangement, and but for magnetic metals and some other magnets set the film's thinning and inner displacements and each slab's far face, which DFT holds as they are. r²SCAN+rVV10 in our DFT code (PAW, 480 eV, dipole correction) relaxed up to 6 Å on each side of the interface, and the same atoms of each slab alone, for up to three pairs of endings. The values are those of the pair with the highest work of separation less the cost of its two cuts, which is the potential's less what the bare slabs gain in DFT. Band edges are those of the unstrained bulk crystals in HSE06, plus any spin–orbit shift from r²SCAN in VASP, lined up by the atoms' potentials in each slab's middle, and followed to the interface along any field there.", "check_against_measurements": {"summary": "The valence offsets were compared with published measurements on 103 pairs, whatever face was measured, and the conduction offsets on 40, many of them derived from measured gaps. They were 0.91 and 0.93 eV off (root mean square). Half of the valence offsets were within 0.38 eV, but 19 missed by over 1 eV, and the worst by 3.9 eV. Sorted afterwards, those with a face that is said to be made neutral by a partly filled plane, or with a warning of a field, did no better than predicting no change, and those with a gap of over 6 eV were about 1.2 eV off. The work and the dipole are unchecked. About a fifth of the library was added after this comparison: most of its magnets, ordered alloys and semimetals, every crystal of over 24 atoms, and those with Pr, Nd or a noble gas.", "properties": {"valence offset": {"bar": "missed, with a mean error in a change of 0.92 eV, against a bar of 0.35 and 1.76 for predicting no change", "least_change_taken_as_resolved": "0.95 eV"}, "conduction offset": {"bar": "missed, with a mean error in a change of 0.70 eV, against a bar of 0.35 and 1.42 for predicting no change", "least_change_taken_as_resolved": "0.95 eV"}}}, "warnings": ["Only those faces of SrSiO₃ that have small cells were tried, so it may have one of lower energy.", "Nothing tests how far the two crystals would react in time, or whether this interface could be grown. Other faces, endings or oxygen contents can give very different values."], "caution": "Some of these results are doubtful; see the notes after them.", "substrate": {"formula": "SrSiO3", "space_group": "C2/c", "lattice_lengths_A": [12.29, 7.119, 10.878], "face": "(11-1)", "cells_in_the_ending": 1, "outer_planes_before_relaxing": "O, SiO₂ at 1.2 Å, Sr₂ at 1.6 Å, O₂ at 2.0 Å (the cut goes through a plane of SrSiO₃, and leaves it partly filled, with SrSiO₂)", "on_the_relaxed_bare_face": "each element's outermost atom lies at a depth of 0.0 Å for O, 0.9 Å for Si and 1.5 Å for Sr", "hse06_gap_eV": 6.46, "r2scan_rvv10_gap_without_spin_orbit_coupling_eV": 5.24, "spin_orbit_coupling_included": true, "bare_ionisation_energy_eV": 8.0, "bare_electron_affinity_eV": 1.54}, "film": {"formula": "InSe", "space_group": "P6_3/mmc", "lattice_lengths_A": [4.026, 4.026, 16.911], "face": "(0001)", "cells_in_the_ending": 1, "outer_planes_before_relaxing": "Se, In at 1.3 Å", "on_the_relaxed_bare_face": "each element's outermost atom lies at a depth of 0.0 Å for Se and 1.3 Å for In", "note": "The lattice lengths are the unstrained crystal's, and the bare levels the strained film's.", "hse06_gap_eV": 1.12, "r2scan_rvv10_gap_without_spin_orbit_coupling_eV": 0.81, "spin_orbit_coupling_included": true, "bare_ionisation_energy_eV": 5.69, "bare_electron_affinity_eV": 4.57}, "fit": "11 cells of InSe(0001) on 2 of SrSiO₃(11-1), with [5-4-10] along [112], in 155.4 Å² and 372 atoms; the film is strained by +3.7% and −2.9% in the plane and −0.3% along its normal", "values": {"valence_offset_eV": 2.58, "conduction_offset_eV": -2.76, "work_of_separation_J_per_m2": 0.26, "shortest_distance_across_A": 2.23, "interface_dipole_eV": 0.27, "alignment": "straddling (type I), with the lower conduction edge in InSe and the higher valence edge in InSe"}, "standard_errors": {}, "definitions": {"valence_offset_eV": "The film's valence edge less the substrate's.", "conduction_offset_eV": "The film's conduction edge less the substrate's.", "work_of_separation_J_per_m2": "The energy to part the interface into two relaxed slabs, with the film still strained.", "shortest_distance_across_A": "The shortest distance between an atom of the substrate and one of the film.", "interface_dipole_eV": "How far joining raises the film's levels against the substrate's, from where a common vacuum level puts them."}, "search": ["the learned potential PET-MAD, with D3's dispersion, relaxed 32 placings, and has a work of separation of 0.29 J/m² for this one", "SrSiO₃ ends, before relaxing and in one cell of its face, in O, SiO₂ at 1.2 Å, Sr₂ at 1.6 Å, O₂ at 2.0 Å (the cut goes through a plane of SrSiO₃, and leaves it partly filled, with SrSiO₂)", "InSe ends, before relaxing and in one cell of its face, in Se, In at 1.3 Å"], "other_endings": [], "bonding": "shortest distance across 2.23 Å (In–O, the film's atom first); contacts within 1.17 times their covalent radii and 0.7 Å of both atoms' shortest: In–O 0.6 per nm² at 2.23 Å, Se–Sr 1.3 per nm² at 3.27–3.36 Å", "structure": {"cell_A": [[-0.082, 10.942, 0.0], [-14.203, 0.0, 0.0], [0.0, 0.0, 61.44]], "symbols": "O O Si O Sr Sr O O O Si O Si O O Sr Sr O O Si O Si O O O Sr Sr O O Si O O Si O O Sr Sr O O O Si O Si O O Sr Sr O O Si O Si O O O Sr Sr O O Si O O Si O O Sr Sr O O O Si O Si O O Sr Sr O O Si O Si O O O Sr Sr O O Si O O Si O O Sr Sr O O O Si O Si O O Sr Sr O O Si O Si O O O Sr Sr O Si O O O O Si O Sr Sr O O O Si O Si O O Sr Sr O O Si O Si O O O Sr Sr O O Si O O Si O O Sr Sr O O O Si O Si O O Sr Sr O O Si O Si O O O Sr Sr O O Si O O Si O O Sr Sr O O O Si O Si O O Sr Sr O O Si O Si O O O Sr Sr O O Si O O Si O O Sr Sr O O O Si O Si O O Sr Sr O O Si O Si O O O Sr Sr O Si O O Se In In Se Se In In Se Se In In Se Se In In Se Se In In Se Se In In Se Se In In Se Se In In Se Se In In Se Se In In Se Se In In Se Se In In Se Se In In Se Se In In Se Se In In Se Se In In Se Se In In Se Se In In Se Se In In Se Se In In Se Se In In Se Se In In Se Se In In Se Se In In Se Se In In Se Se In In Se Se In In Se Se In In Se Se In In Se Se In In Se Se In In Se Se In In Se Se In In Se", "substrate_atoms": 240, "positions_from_the_learned_potential_A": [[-4.24, 5.19, 6.88], [-3.96, 7.92, 7.79], [-3.71, 6.34, 7.81], [-2.04, 6.26, 8.05], [-1.71, 8.81, 8.41], [-5.35, 3.68, 8.36], [-6.59, 9.97, 8.65], [-0.29, 4.49, 9.02], [-4.38, 5.9, 9.33], [-1.09, 5.82, 9.32], [-6.32, 1.71, 9.55], [-6.74, 0.18, 9.7], [-0.4, 7.19, 9.82], [-1.32, 0.22, 9.94], [-5.26, 8.24, 10.0], [-1.59, 2.8, 10.33], [-2.1, 5.37, 10.57], [-3.01, 9.21, 10.59], [-3.75, 5.26, 10.72], [-4.05, 3.68, 10.65], [-2.35, 10.55, 11.17], [-6.17, 10.63, 11.17], [-3.04, 0.87, 11.73], [-4.14, 6.24, 11.9], [-5.16, 1.97, 12.08], [-1.71, 7.4, 12.21], [-1.32, 10.07, 12.39], [-0.55, 2.96, 12.44], [-6.76, 10.01, 12.6], [-6.38, 8.47, 12.67], [-0.61, 5.61, 13.46], [-0.23, 4.06, 13.53], [-6.35, 0.15, 13.74], [-5.67, 4.02, 13.75], [-5.28, 6.66, 13.96], [-1.75, 1.15, 14.06], [-2.85, 7.72, 14.35], [-3.9, 2.25, 14.47], [-0.87, 3.5, 14.97], [-4.66, 3.55, 15.0], [-2.89, 10.34, 15.4], [-3.23, 8.79, 15.46], [-3.96, 4.88, 15.54], [-4.89, 8.69, 15.65], [-1.73, 5.86, 15.93], [-5.24, 0.39, 15.93], [-5.68, 3.02, 16.21], [-6.6, 6.83, 16.33], [-0.23, 2.93, 16.4], [-0.58, 1.38, 16.46], [-5.91, 8.16, 16.87], [-2.6, 8.21, 16.89], [-6.67, 9.46, 17.39], [-0.62, 4.0, 17.52], [-1.71, 10.57, 17.81], [-5.28, 5.06, 17.9], [-4.89, 7.7, 18.11], [-4.14, 0.62, 18.13], [-3.23, 7.65, 18.33], [-2.85, 6.1, 18.4], [-4.18, 3.27, 19.16], [-3.8, 1.72, 19.23], [-2.9, 8.75, 19.44], [-2.14, 1.67, 19.45], [-1.75, 4.31, 19.66], [-5.4, 9.75, 19.76], [-6.41, 5.37, 20.05], [-0.45, 10.85, 20.17], [-4.44, 1.16, 20.67], [-1.12, 1.21, 20.69], [-6.45, 8.0, 21.1], [-6.8, 6.44, 21.16], [-0.43, 2.54, 21.23], [-1.35, 6.35, 21.35], [-5.3, 3.51, 21.63], [-1.79, 8.99, 21.63], [-2.14, 0.68, 21.91], [-3.07, 4.49, 22.03], [-3.8, 0.58, 22.1], [-4.23, 9.97, 22.16], [-2.37, 5.82, 22.57], [-6.16, 5.87, 22.59], [-3.13, 7.12, 23.09], [-4.19, 1.66, 23.21], [-5.28, 8.22, 23.5], [-1.75, 2.71, 23.6], [-1.36, 5.35, 23.81], [-0.68, 9.22, 23.82], [-6.8, 5.31, 24.03], [-6.42, 3.76, 24.1], [-0.64, 0.91, 24.92], [-0.35, 10.3, 24.96], [-6.48, 6.42, 25.12], [-5.79, 10.26, 25.19], [-5.31, 1.96, 25.34], [-1.88, 7.4, 25.47], [-2.87, 3.16, 25.65], [-4.0, 8.51, 25.85], [-0.95, 9.69, 26.4], [-4.76, 9.78, 26.42], [-2.97, 5.71, 26.92], [-3.27, 4.14, 26.82], [-4.02, 0.17, 27.0], [-4.93, 4.02, 26.93], [-1.76, 1.13, 27.59], [-5.44, 6.6, 27.21], [-5.72, 9.17, 27.65], [-6.65, 2.17, 27.63], [-0.3, 9.18, 27.86], [-0.7, 7.64, 27.98], [-5.99, 3.54, 28.13], [-2.66, 3.49, 28.21], [-6.8, 4.87, 28.42], [-0.57, 10.32, 28.92], [-1.67, 5.75, 29.25], [-5.36, 0.54, 29.25], [-5.05, 3.1, 29.4], [-3.4, 3.05, 29.67], [-3.09, 1.49, 29.77], [-2.97, 4.23, 30.63], [-11.34, 5.19, 6.88], [-11.06, 7.92, 7.79], [-10.81, 6.34, 7.81], [-9.14, 6.26, 8.05], [-8.81, 8.81, 8.41], [-12.45, 3.68, 8.36], [-13.69, 9.97, 8.65], [-7.39, 4.49, 9.02], [-11.48, 5.9, 9.33], [-8.19, 5.82, 9.32], [-13.43, 1.71, 9.55], [-13.84, 0.18, 9.7], [-7.5, 7.19, 9.82], [-8.42, 0.22, 9.94], [-12.36, 8.24, 10.0], [-8.7, 2.8, 10.33], [-9.2, 5.37, 10.57], [-10.11, 9.21, 10.59], [-10.86, 5.26, 10.72], [-11.15, 3.68, 10.65], [-9.45, 10.55, 11.17], [-13.27, 10.63, 11.17], [-10.14, 0.87, 11.73], [-11.24, 6.24, 11.9], [-12.26, 1.97, 12.08], [-8.81, 7.4, 12.21], [-8.43, 10.07, 12.39], [-7.65, 2.96, 12.44], [-13.86, 10.01, 12.6], [-13.49, 8.47, 12.67], [-7.71, 5.61, 13.46], [-7.33, 4.06, 13.53], [-13.45, 0.15, 13.74], [-12.77, 4.02, 13.75], [-12.38, 6.66, 13.96], [-8.85, 1.15, 14.06], [-9.95, 7.72, 14.35], [-11.0, 2.25, 14.47], [-7.97, 3.5, 14.97], [-11.76, 3.55, 15.0], [-9.99, 10.34, 15.4], [-10.33, 8.79, 15.46], [-11.06, 4.88, 15.54], [-11.99, 8.69, 15.65], [-8.83, 5.86, 15.93], [-12.34, 0.39, 15.93], [-12.78, 3.02, 16.21], [-13.7, 6.83, 16.33], [-7.33, 2.93, 16.4], [-7.68, 1.38, 16.46], [-13.01, 8.16, 16.87], [-9.7, 8.21, 16.89], [-13.77, 9.46, 17.39], [-7.72, 4.0, 17.52], [-8.81, 10.57, 17.81], [-12.38, 5.06, 17.9], [-11.99, 7.7, 18.11], [-11.24, 0.62, 18.13], [-10.34, 7.65, 18.33], [-9.95, 6.1, 18.4], [-11.28, 3.27, 19.16], [-10.9, 1.72, 19.23], [-10.0, 8.75, 19.44], [-9.24, 1.67, 19.45], [-8.85, 4.31, 19.66], [-12.5, 9.75, 19.76], [-13.52, 5.37, 20.05], [-7.55, 10.85, 20.17], [-11.54, 1.16, 20.67], [-8.22, 1.21, 20.69], [-13.56, 8.0, 21.1], [-13.9, 6.44, 21.16], [-7.53, 2.54, 21.23], [-8.46, 6.35, 21.35], [-12.4, 3.51, 21.63], [-8.89, 8.99, 21.63], [-9.25, 0.68, 21.91], [-10.17, 4.49, 22.03], [-10.9, 0.58, 22.1], [-11.33, 9.97, 22.16], [-9.48, 5.82, 22.57], [-13.27, 5.87, 22.59], [-10.23, 7.12, 23.09], [-11.29, 1.66, 23.21], [-12.38, 8.22, 23.5], [-8.85, 2.71, 23.6], [-8.46, 5.35, 23.81], [-7.79, 9.22, 23.82], [-13.91, 5.31, 24.03], [-13.52, 3.76, 24.1], [-7.77, 0.89, 24.89], [-7.45, 10.29, 24.96], [-13.58, 6.41, 25.13], [-12.9, 10.23, 25.17], [-12.42, 1.98, 25.37], [-8.99, 7.39, 25.47], [-9.99, 3.15, 25.69], [-11.11, 8.48, 25.84], [-8.05, 9.67, 26.39], [-11.88, 9.76, 26.39], [-10.09, 5.71, 26.95], [-10.37, 4.13, 26.87], [-11.13, 0.16, 26.94], [-12.02, 3.98, 27.07], [-8.86, 1.1, 27.41], [-12.57, 6.57, 27.24], [-12.83, 9.17, 27.63], [-13.68, 2.17, 27.93], [-7.4, 9.2, 27.87], [-7.8, 7.67, 28.03], [-12.98, 3.55, 28.38], [-9.69, 3.52, 28.25], [-13.79, 4.87, 28.69], [-7.66, 10.38, 28.88], [-8.72, 5.76, 29.24], [-12.41, 0.45, 29.21], [-11.93, 3.19, 29.61], [-10.3, 2.89, 29.68], [-10.15, 1.32, 29.59], [-9.49, 3.8, 30.74], [-13.98, 7.46, 54.56], [-1.43, 5.79, 53.3], [-1.43, 5.79, 50.5], [-13.99, 7.46, 49.24], [-1.41, 5.8, 46.12], [-13.96, 7.46, 44.86], [-13.96, 7.45, 42.07], [-1.41, 5.78, 40.81], [-13.99, 7.47, 37.68], [-1.43, 5.8, 36.44], [-1.42, 5.76, 33.64], [-14.03, 7.48, 32.35], [-2.38, 10.44, 54.56], [-4.04, 8.78, 53.3], [-4.04, 8.78, 50.5], [-2.39, 10.45, 49.24], [-4.02, 8.78, 46.12], [-2.37, 10.45, 44.86], [-2.36, 10.44, 42.07], [-4.02, 8.77, 40.81], [-2.39, 10.45, 37.68], [-4.04, 8.79, 36.44], [-3.99, 8.82, 33.65], [-2.42, 10.48, 32.31], [-1.04, 3.48, 54.56], [-2.69, 1.82, 53.3], [-2.7, 1.81, 50.5], [-1.04, 3.48, 49.24], [-2.68, 1.82, 46.12], [-1.02, 3.48, 44.86], [-1.02, 3.47, 42.07], [-2.67, 1.8, 40.81], [-1.04, 3.49, 37.68], [-2.69, 1.82, 36.42], [-2.71, 1.81, 33.62], [-1.01, 3.44, 32.43], [-6.25, 9.45, 54.56], [-7.9, 7.78, 53.3], [-7.91, 7.78, 50.5], [-6.25, 9.45, 49.24], [-7.89, 7.78, 46.12], [-6.23, 9.45, 44.86], [-6.23, 9.44, 42.07], [-7.88, 7.77, 40.81], [-6.25, 9.46, 37.68], [-7.9, 7.77, 36.45], [-7.9, 7.85, 33.64], [-6.2, 9.5, 32.38], [-4.91, 2.49, 54.56], [-6.56, 0.82, 53.3], [-6.56, 0.82, 50.5], [-4.91, 2.49, 49.24], [-6.54, 0.82, 46.12], [-4.89, 2.49, 44.86], [-4.89, 2.48, 42.07], [-6.54, 0.81, 40.81], [-4.91, 2.49, 37.68], [-6.57, 0.82, 36.5], [-6.57, 0.79, 33.77], [-4.98, 2.47, 32.5], [-3.64, 6.47, 54.56], [-5.3, 4.8, 53.3], [-5.3, 4.8, 50.5], [-3.65, 6.47, 49.24], [-5.28, 4.8, 46.12], [-3.63, 6.47, 44.86], [-3.62, 6.46, 42.07], [-5.28, 4.79, 40.81], [-3.65, 6.47, 37.68], [-5.32, 4.82, 36.44], [-5.26, 4.84, 33.62], [-3.61, 6.54, 32.38], [-10.12, 8.46, 54.56], [-11.77, 6.79, 53.3], [-11.77, 6.79, 50.5], [-10.12, 8.46, 49.24], [-11.75, 6.79, 46.12], [-10.1, 8.46, 44.86], [-10.1, 8.45, 42.07], [-11.75, 6.78, 40.81], [-10.12, 8.46, 37.68], [-11.77, 6.79, 36.48], [-11.84, 6.9, 33.72], [-10.14, 8.41, 32.33], [-8.77, 1.49, 54.56], [-10.51, 10.77, 53.3], [-10.51, 10.77, 50.5], [-8.78, 1.49, 49.24], [-10.49, 10.77, 46.12], [-8.76, 1.49, 44.86], [-8.75, 1.48, 42.07], [-10.49, 10.76, 40.81], [-8.78, 1.5, 37.68], [-10.49, 10.78, 36.46], [-10.49, 10.71, 33.66], [-8.69, 1.25, 32.36], [-7.51, 5.47, 54.56], [-9.16, 3.8, 53.3], [-9.17, 3.8, 50.5], [-7.51, 5.47, 49.24], [-9.15, 3.81, 46.12], [-7.49, 5.47, 44.86], [-7.49, 5.46, 42.07], [-9.14, 3.79, 40.81], [-7.51, 5.48, 37.68], [-9.17, 3.8, 36.1], [-9.26, 3.76, 32.94], [-7.42, 5.61, 32.32], [-12.64, 0.5, 54.56], [-0.17, 9.77, 53.3], [-0.17, 9.77, 50.5], [-12.64, 0.5, 49.24], [-0.15, 9.77, 46.12], [-12.62, 0.5, 44.86], [-12.62, 0.49, 42.07], [-0.15, 9.76, 40.81], [-12.64, 0.5, 37.68], [-0.17, 9.78, 36.43], [-0.27, 9.77, 33.62], [-12.65, 0.5, 32.46], [-11.38, 4.48, 54.56], [-13.03, 2.81, 53.3], [-13.03, 2.81, 50.5], [-11.38, 4.48, 49.24], [-13.01, 2.81, 46.12], [-11.36, 4.48, 44.86], [-11.36, 4.47, 42.07], [-13.01, 2.8, 40.81], [-11.38, 4.48, 37.68], [-13.01, 2.82, 36.5], [-13.11, 2.8, 33.78], [-11.69, 4.61, 32.52]], "relaxed_positions_A": [[-4.24, 5.19, 6.88], [-3.96, 7.92, 7.79], [-3.71, 6.34, 7.81], [-2.04, 6.26, 8.05], [-1.71, 8.81, 8.41], [-5.35, 3.68, 8.36], [-6.59, 9.97, 8.65], [-0.29, 4.49, 9.02], [-4.38, 5.9, 9.33], [-1.09, 5.82, 9.32], [-6.32, 1.71, 9.55], [-6.74, 0.18, 9.7], [-0.4, 7.19, 9.82], [-1.32, 0.22, 9.94], [-5.26, 8.24, 10.0], [-1.59, 2.8, 10.33], [-2.1, 5.37, 10.57], [-3.01, 9.21, 10.59], [-3.75, 5.26, 10.72], [-4.05, 3.68, 10.65], [-2.35, 10.55, 11.17], [-6.17, 10.63, 11.17], [-3.04, 0.87, 11.73], [-4.14, 6.24, 11.9], [-5.16, 1.97, 12.08], [-1.71, 7.4, 12.21], [-1.32, 10.07, 12.39], [-0.55, 2.96, 12.44], [-6.76, 10.01, 12.6], [-6.38, 8.47, 12.67], [-0.61, 5.61, 13.46], [-0.23, 4.06, 13.53], [-6.35, 0.15, 13.74], [-5.67, 4.02, 13.75], [-5.28, 6.66, 13.96], [-1.75, 1.15, 14.06], [-2.85, 7.72, 14.35], [-3.9, 2.25, 14.47], [-0.87, 3.5, 14.97], [-4.66, 3.55, 15.0], [-2.89, 10.34, 15.4], [-3.23, 8.79, 15.46], [-3.96, 4.88, 15.54], [-4.89, 8.69, 15.65], [-1.73, 5.86, 15.93], [-5.24, 0.39, 15.93], [-5.68, 3.02, 16.21], [-6.6, 6.83, 16.33], [-0.23, 2.93, 16.4], [-0.58, 1.38, 16.46], [-5.91, 8.16, 16.87], [-2.6, 8.21, 16.89], [-6.67, 9.46, 17.39], [-0.62, 4.0, 17.52], [-1.71, 10.57, 17.81], [-5.28, 5.06, 17.9], [-4.89, 7.7, 18.11], [-4.14, 0.62, 18.13], [-3.23, 7.65, 18.33], [-2.85, 6.1, 18.4], [-4.18, 3.27, 19.16], [-3.8, 1.72, 19.23], [-2.9, 8.75, 19.44], [-2.14, 1.67, 19.45], [-1.75, 4.31, 19.66], [-5.4, 9.75, 19.76], [-6.41, 5.37, 20.05], [-0.45, 10.85, 20.17], [-4.44, 1.16, 20.67], [-1.12, 1.21, 20.69], [-6.45, 8.0, 21.1], [-6.8, 6.44, 21.16], [-0.43, 2.54, 21.23], [-1.35, 6.35, 21.35], [-5.3, 3.51, 21.63], [-1.79, 8.99, 21.63], [-2.14, 0.68, 21.91], [-3.07, 4.49, 22.03], [-3.8, 0.58, 22.1], [-4.23, 9.97, 22.16], [-2.37, 5.82, 22.57], [-6.16, 5.87, 22.59], [-3.13, 7.12, 23.09], [-4.19, 1.66, 23.21], [-5.28, 8.22, 23.5], [-1.75, 2.71, 23.6], [-1.36, 5.35, 23.81], [-0.68, 9.22, 23.82], [-6.8, 5.31, 24.03], [-6.42, 3.76, 24.1], [-0.64, 0.91, 24.9], [-0.35, 10.31, 24.96], [-6.47, 6.42, 25.12], [-5.79, 10.26, 25.18], [-5.31, 1.97, 25.34], [-1.88, 7.41, 25.47], [-2.87, 3.16, 25.64], [-4.0, 8.51, 25.85], [-0.96, 9.7, 26.39], [-4.76, 9.79, 26.41], [-2.97, 5.72, 26.91], [-3.28, 4.14, 26.81], [-4.01, 0.18, 26.99], [-4.93, 4.03, 26.92], [-1.76, 1.14, 27.59], [-5.43, 6.61, 27.23], [-5.73, 9.18, 27.63], [-6.65, 2.17, 27.61], [-0.31, 9.19, 27.85], [-0.71, 7.64, 27.97], [-6.0, 3.54, 28.11], [-2.67, 3.5, 28.2], [-6.81, 4.87, 28.4], [-0.58, 10.32, 28.91], [-1.67, 5.75, 29.24], [-5.37, 0.55, 29.23], [-5.05, 3.11, 29.38], [-3.41, 3.06, 29.67], [-3.1, 1.5, 29.76], [-2.99, 4.25, 30.62], [-11.34, 5.19, 6.88], [-11.06, 7.92, 7.79], [-10.81, 6.34, 7.81], [-9.14, 6.26, 8.05], [-8.81, 8.81, 8.41], [-12.45, 3.68, 8.36], [-13.69, 9.97, 8.65], [-7.39, 4.49, 9.02], [-11.48, 5.9, 9.33], [-8.19, 5.82, 9.32], [-13.43, 1.71, 9.55], [-13.84, 0.18, 9.7], [-7.5, 7.19, 9.82], [-8.42, 0.22, 9.94], [-12.36, 8.24, 10.0], [-8.7, 2.8, 10.33], [-9.2, 5.37, 10.57], [-10.11, 9.21, 10.59], [-10.86, 5.26, 10.72], [-11.15, 3.68, 10.65], [-9.45, 10.55, 11.17], [-13.27, 10.63, 11.17], [-10.14, 0.87, 11.73], [-11.24, 6.24, 11.9], [-12.26, 1.97, 12.08], [-8.81, 7.4, 12.21], [-8.43, 10.07, 12.39], [-7.65, 2.96, 12.44], [-13.86, 10.01, 12.6], [-13.49, 8.47, 12.67], [-7.71, 5.61, 13.46], [-7.33, 4.06, 13.53], [-13.45, 0.15, 13.74], [-12.77, 4.02, 13.75], [-12.38, 6.66, 13.96], [-8.85, 1.15, 14.06], [-9.95, 7.72, 14.35], [-11.0, 2.25, 14.47], [-7.97, 3.5, 14.97], [-11.76, 3.55, 15.0], [-9.99, 10.34, 15.4], [-10.33, 8.79, 15.46], [-11.06, 4.88, 15.54], [-11.99, 8.69, 15.65], [-8.83, 5.86, 15.93], [-12.34, 0.39, 15.93], [-12.78, 3.02, 16.21], [-13.7, 6.83, 16.33], [-7.33, 2.93, 16.4], [-7.68, 1.38, 16.46], [-13.01, 8.16, 16.87], [-9.7, 8.21, 16.89], [-13.77, 9.46, 17.39], [-7.72, 4.0, 17.52], [-8.81, 10.57, 17.81], [-12.38, 5.06, 17.9], [-11.99, 7.7, 18.11], [-11.24, 0.62, 18.13], [-10.34, 7.65, 18.33], [-9.95, 6.1, 18.4], [-11.28, 3.27, 19.16], [-10.9, 1.72, 19.23], [-10.0, 8.75, 19.44], [-9.24, 1.67, 19.45], [-8.85, 4.31, 19.66], [-12.5, 9.75, 19.76], [-13.52, 5.37, 20.05], [-7.55, 10.85, 20.17], [-11.54, 1.16, 20.67], [-8.22, 1.21, 20.69], [-13.56, 8.0, 21.1], [-13.9, 6.44, 21.16], [-7.53, 2.54, 21.23], [-8.46, 6.35, 21.35], [-12.4, 3.51, 21.63], [-8.89, 8.99, 21.63], [-9.25, 0.68, 21.91], [-10.17, 4.49, 22.03], [-10.9, 0.58, 22.1], [-11.33, 9.97, 22.16], [-9.48, 5.82, 22.57], [-13.27, 5.87, 22.59], [-10.23, 7.12, 23.09], [-11.29, 1.66, 23.21], [-12.38, 8.22, 23.5], [-8.85, 2.71, 23.6], [-8.46, 5.35, 23.81], [-7.79, 9.22, 23.82], [-13.91, 5.31, 24.03], [-13.52, 3.76, 24.1], [-7.77, 0.89, 24.88], [-7.45, 10.3, 24.95], [-13.57, 6.41, 25.13], [-12.9, 10.24, 25.16], [-12.42, 1.98, 25.37], [-8.98, 7.4, 25.48], [-9.99, 3.15, 25.68], [-11.11, 8.48, 25.84], [-8.05, 9.68, 26.38], [-11.87, 9.76, 26.38], [-10.09, 5.72, 26.93], [-10.37, 4.14, 26.86], [-11.13, 0.16, 26.93], [-12.01, 3.99, 27.05], [-8.87, 1.1, 27.41], [-12.56, 6.59, 27.25], [-12.84, 9.18, 27.62], [-13.68, 2.17, 27.9], [-7.4, 9.21, 27.86], [-7.81, 7.67, 28.02], [-12.98, 3.55, 28.35], [-9.69, 3.53, 28.24], [-13.8, 4.88, 28.65], [-7.67, 10.38, 28.88], [-8.73, 5.76, 29.23], [-12.42, 0.46, 29.2], [-11.94, 3.2, 29.58], [-10.3, 2.9, 29.67], [-10.15, 1.33, 29.58], [-9.51, 3.81, 30.73], [-13.98, 7.46, 54.55], [-1.43, 5.79, 53.29], [-1.43, 5.79, 50.49], [-13.98, 7.46, 49.24], [-1.41, 5.8, 46.11], [-13.96, 7.46, 44.86], [-13.96, 7.45, 42.06], [-1.41, 5.78, 40.8], [-13.99, 7.47, 37.68], [-1.43, 5.8, 36.43], [-1.42, 5.76, 33.64], [-14.02, 7.49, 32.35], [-2.38, 10.45, 54.55], [-4.04, 8.78, 53.29], [-4.04, 8.78, 50.49], [-2.39, 10.45, 49.24], [-4.02, 8.78, 46.11], [-2.37, 10.45, 44.86], [-2.36, 10.44, 42.06], [-4.02, 8.77, 40.8], [-2.39, 10.45, 37.68], [-4.04, 8.79, 36.44], [-3.99, 8.81, 33.67], [-2.41, 10.47, 32.32], [-1.04, 3.48, 54.55], [-2.69, 1.82, 53.29], [-2.7, 1.81, 50.49], [-1.04, 3.48, 49.24], [-2.68, 1.82, 46.11], [-1.02, 3.48, 44.86], [-1.02, 3.47, 42.06], [-2.67, 1.8, 40.8], [-1.04, 3.49, 37.68], [-2.69, 1.82, 36.41], [-2.71, 1.8, 33.62], [-1.02, 3.44, 32.42], [-6.25, 9.45, 54.55], [-7.9, 7.78, 53.29], [-7.9, 7.78, 50.49], [-6.25, 9.45, 49.24], [-7.89, 7.79, 46.11], [-6.23, 9.45, 44.86], [-6.23, 9.44, 42.06], [-7.88, 7.77, 40.8], [-6.25, 9.46, 37.68], [-7.9, 7.77, 36.45], [-7.9, 7.84, 33.65], [-6.2, 9.48, 32.38], [-4.91, 2.49, 54.55], [-6.56, 0.82, 53.29], [-6.56, 0.82, 50.49], [-4.91, 2.49, 49.24], [-6.54, 0.82, 46.11], [-4.89, 2.49, 44.86], [-4.89, 2.48, 42.06], [-6.54, 0.81, 40.8], [-4.91, 2.49, 37.68], [-6.57, 0.82, 36.5], [-6.57, 0.78, 33.77], [-4.99, 2.46, 32.5], [-3.64, 6.47, 54.55], [-5.3, 4.8, 53.29], [-5.3, 4.8, 50.49], [-3.65, 6.47, 49.24], [-5.28, 4.8, 46.11], [-3.63, 6.47, 44.86], [-3.62, 6.46, 42.06], [-5.28, 4.79, 40.8], [-3.65, 6.47, 37.68], [-5.32, 4.82, 36.43], [-5.25, 4.84, 33.62], [-3.61, 6.55, 32.38], [-10.12, 8.46, 54.55], [-11.77, 6.79, 53.29], [-11.77, 6.79, 50.49], [-10.12, 8.46, 49.24], [-11.75, 6.79, 46.11], [-10.1, 8.46, 44.86], [-10.1, 8.45, 42.06], [-11.75, 6.78, 40.8], [-10.12, 8.46, 37.68], [-11.77, 6.79, 36.48], [-11.83, 6.9, 33.74], [-10.14, 8.41, 32.33], [-8.77, 1.49, 54.55], [-10.51, 10.77, 53.29], [-10.51, 10.77, 50.49], [-8.78, 1.49, 49.24], [-10.49, 10.77, 46.11], [-8.76, 1.49, 44.86], [-8.75, 1.48, 42.06], [-10.49, 10.76, 40.8], [-8.78, 1.5, 37.68], [-10.49, 10.78, 36.45], [-10.49, 10.71, 33.66], [-8.69, 1.25, 32.35], [-7.51, 5.47, 54.55], [-9.16, 3.81, 53.29], [-9.17, 3.8, 50.49], [-7.51, 5.47, 49.24], [-9.15, 3.81, 46.11], [-7.49, 5.47, 44.86], [-7.49, 5.46, 42.06], [-9.14, 3.79, 40.8], [-7.51, 5.48, 37.68], [-9.18, 3.8, 36.11], [-9.26, 3.77, 32.95], [-7.41, 5.61, 32.32], [-12.64, 0.5, 54.55], [-0.17, 9.77, 53.29], [-0.17, 9.77, 50.49], [-12.64, 0.5, 49.24], [-0.15, 9.77, 46.11], [-12.62, 0.5, 44.86], [-12.62, 0.49, 42.06], [-0.15, 9.76, 40.8], [-12.64, 0.5, 37.68], [-0.17, 9.78, 36.43], [-0.26, 9.77, 33.64], [-12.64, 0.5, 32.46], [-11.38, 4.48, 54.55], [-13.03, 2.81, 53.29], [-13.03, 2.81, 50.49], [-11.38, 4.48, 49.24], [-13.01, 2.81, 46.11], [-11.36, 4.48, 44.86], [-11.36, 4.47, 42.06], [-13.01, 2.8, 40.8], [-11.38, 4.48, 37.68], [-13.01, 2.82, 36.5], [-13.12, 2.8, 33.78], [-11.7, 4.61, 32.52]], "largest_force_eV_per_A": 0.059}, "notes_on_the_results": {"warnings": ["SrSiO₃'s bare levels, and so the dipole, are those of its partly filled plane, and may be far from a real surface's. So may the line-up, where the crystals hardly bond."]}, "run_times": ["structure search with the learned potential PET-MAD and D3 (372 atoms): 1,030 s on 16 vCPUs (AMD EPYC).", "r²SCAN+rVV10 potentials and edges of a bulk crystal in our DFT code, 2 runs (8 to 30 atoms): 8 to 16 s each on 16 vCPUs (AMD EPYC, Intel Xeon).", "HSE06 band edges of a bulk crystal in our DFT code (30 atoms): 9 s on 60 vCPUs (AMD EPYC).", "HSE06 band edges of a bulk crystal in our DFT code (8 atoms): 14 s on 16 vCPUs (Intel Xeon).", "r²SCAN+rVV10 relaxation of a slab in our DFT code (372 atoms): 1,613 s on 60 vCPUs (Intel Xeon).", "r²SCAN+rVV10 single point of a slab in our DFT code (372 atoms): 575 s on 60 vCPUs (Intel Xeon).", "r²SCAN+rVV10 relaxation of a slab in our DFT code, 2 runs (132 to 240 atoms): 50 to 224 s each on 16 vCPUs (AMD EPYC).", "r²SCAN+rVV10 single point of a slab in our DFT code, 2 runs (132 to 240 atoms): 45 to 91 s each on 16 vCPUs (AMD EPYC)."]}